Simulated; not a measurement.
{"title": "Electromigration barriers: the Al vacancy in Al3Zr", "crystal": {"formula": "Al3Zr", "structure": "D023", "space group": "I4/mmm (139)", "r²SCAN conventional cell's edges in Å, and its angles": [4.002, 4.002, 17.224, 90.0, 90.0, 90.0]}, "method": "Plane-wave PAW DFT in our DFT code, in a periodic cell of 128 sites, at the perfect crystal's lattice at 0 K, with no spin–orbit coupling or zero-point energy. The learned potential PET-MAD proposed the starting structures, and gives none of the values. Structures and vibrations are r²SCAN's, without spin, with 0.25 eV of Gaussian smearing and k-points about 0.22 Å⁻¹ apart. Energies are single points on an interpolated mesh that is three times as fine, extrapolated from 0.15 eV of smearing to none, each with a search for lower electronic and magnetic states at 0.36 Å⁻¹. PBEsol and RPBE take those structures, scaled to their own volumes of the crystal. The smooth cutoff's middle is 360 eV in r²SCAN and 360 eV in the others. Each energy is corrected to zero pressure, by r²SCAN's stress and bulk modulus. The vibrations of form 2 and the saddle of hop 2 were run separately, in 11 minutes on an H100, and aren't among its listed runs.", "lab_check": "This method missed its lab check. The main method differed from the measured values of 12 energies of vacancies' formation and migration by 12% on average; 5 elements' activation energies of self-diffusion by 3% on average; 5 elements' diffusion coefficients at high temperatures by a factor of 6.9 on average (all too low); 7 tracers' activation energies in compounds by 27% on average (5 too high); and 4 tracers' diffusion coefficients in compounds by a factor of 110 on average (all too low). Those are in Al, Co, Cu, Mo, MoSi2, Ni2Si, Ni3Al, NiAl, TiAl and W, and we found no firm value for Ru, Rh or Ir. Only the compounds' tracers were outside our limits. Compounds were taken as exactly stoichiometric, though a slight excess of one element can move their energies by more than these misses.", "our_tests": "In r²SCAN, in five or six crystals of high symmetry, cells of over twice the size moved 24 single defects' formation energies by 2% on average (0.13 eV at most), and 10 vacancies' barriers by 2% (0.08 eV). One of those cells' 9 searches for an interstitial missed its lowest form, by 0.2 eV. Denser k-points moved such energies by under 1% on average, and prefactors by up to threefold. A second search, on another potential, repeated 20 of 20 defects' barriers, and VASP's single points differed on 13 by under 1% on average (0.04 eV at most). A search can still miss a lower form or route. ", "about": "As this defect travels it carries 1 Al atom the other way. A migration barrier is the highest saddle of the lowest route found on which the defect advances without end, over the lowest form that has the same atoms, which needn't lie on that route. How much it carries depends on its number too, so the activation energy adds its formation energy, with atoms taken from or given to the bulk. That is an effective energy at 300 °C, with the chemical potentials that the bulk's single defects set at the exact composition. Rates are from classical harmonic transition-state theory, with the forms in equilibrium with each other, and are poor for barriers under about 0.15 eV. All methods use r²SCAN's vibrations of all the free atoms, in which any mode under 1.0 THz counts as that, but for a saddle's unstable one. Diffusion is that of a walk on the listed hops. A hop with no prefactor of its own takes that of r²SCAN's limiting one, and a form with no vibrations of its own takes the entropy of r²SCAN's lowest. The walk's count of parallel paths can be threefold off. The temperatures stand for a working chip, an accelerated test and the hottest step in making its wiring, at zero pressure. The current's force isn't calculated here. Lengths are in Å, volumes in Å³, charges in e and moments in μB. Bader charges are rough, and are left out where the program found their basins unstable.", "search": {"about": "The potential tried hops of near atoms of either element into an empty site, and of two in a chain where one alone fell back. The defect had to stay within about 5 Å across, with at most three further misplaced atoms or empty sites. It sought no saddle over 7 eV. r²SCAN screened the likely hops by single points, and refined the lowest routes by climbing-image elastic bands.", "on the potential": {"forms": 19, "elastic bands": 24}, "in r²SCAN": {"single points": 9, "relaxations": 3, "elastic bands": 3}}, "effective formation energy of its lowest form, eV": {"r²SCAN": 1.56, "PBEsol": 1.62, "RPBE": 1.39, "spread": "0.24 eV, or 15% of their mean size"}, "supercell": [[8.0032, -8.0032, 0.0], [-8.0032, -8.0032, 0.0], [0.0, 0.0, -17.2244]], "perfect crystal, in r²SCAN": {"Al": {"mean Bader charge": -0.28, "mean Bader volume": 17.48}, "Zr": {"mean Bader charge": 0.82, "mean Bader volume": 16.5}}, "forms, with energies over each method's lowest": [{"form": 1, "energy, eV": {"r²SCAN": 0.0, "PBEsol": 0.0, "RPBE": 0.0}, "in r²SCAN": {"parts": [{"part": "Al vacancy", "site's multiplicity and symmetry": "4, 4mm", "neighbours": {"Zr": "4 at 2.85", "Al": "8 at 2.90"}, "neighbours in the perfect cell": {"Zr": "4 at 2.83", "Al": "4 at 2.93, 4 at 2.95"}, "neighbours' mean Bader charges": {"Zr": 0.87, "Al": -0.3}}], "structure": {"elements, in order": "Al95Zr32", "positions": [[0.0005, -10.004, -8.6082], [-2.0006, -8.003, -8.6082], [-0.0125, -10.0039, -4.2749], [-2.0005, -8.0158, -4.2746], [-2.0008, -10.0041, -15.0299], [1.9964, -12.0079, -0.0084], [-0.0214, -10.0041, -0.0309], [1.9995, -12.0041, -12.9233], [0.0027, -10.004, -12.9173], [0.0, -12.0046, -10.7785], [-0.0014, -12.0029, -6.4181], [4.0021, -10.004, -8.6133], [2.0002, -8.0032, -8.6092], [4.0005, -10.004, -4.3058], [2.0017, -8.0045, -4.3008], [1.9694, -10.0042, -2.1665], [1.998, -10.0041, -15.0751], [-4.0013, -6.0037, -8.609], [2.0001, -12.0048, -8.6091], [-4.0, -6.0017, -4.3006], [2.0018, -12.0034, -4.3008], [-6.0026, -6.0024, -2.1578], [-6.0025, -6.0024, -15.07], [-2.0009, -8.0253, -0.0308], [-4.0046, -6.0074, -0.0083], [-2.0007, -8.0008, -12.9174], [-4.0008, -6.004, -12.9233], [-4.0014, -8.0034, -10.7783], [-3.9998, -8.005, -6.4177], [0.0, -6.0034, -8.6091], [-2.0007, -4.0014, -8.6132], [-0.0012, -6.0015, -4.3006], [-2.0008, -4.003, -4.3056], [-2.0008, -6.035, -2.1655], [-2.0008, -6.0057, -15.0753], [1.9964, -8.0001, -0.0082], [0.0031, -6.0073, -0.0082], [1.9995, -8.0039, -12.9233], [-0.0007, -6.0039, -12.9234], [0.0001, -8.0034, -10.7783], [-0.0012, -8.0049, -6.4193], [4.0017, -6.0012, -8.6092], [2.0017, -4.0013, -8.6092], [4.0029, -6.003, -4.3008], [1.9998, -4.0001, -4.3008], [2.0006, -6.0024, -2.1572], [2.0007, -6.0024, -15.0701], [6.0021, -8.0045, -0.0048], [3.9983, -5.9976, -0.0082], [6.0023, -8.0008, -12.924], [4.0024, -6.0008, -12.9232], [4.0017, -8.003, -10.7825], [4.0009, -8.0021, -6.4306], [0.0, -14.0044, -8.6091], [-2.0005, -12.0048, -8.6082], [-0.0015, -14.0064, -4.3008], [-2.0012, -11.9923, -4.275], [6.0019, -5.9701, -2.1653], [6.0022, -5.9991, -15.075], [-2.0008, -4.0003, -0.0048], [4.0036, -10.0041, -0.005], [-2.0008, -4.004, -12.9241], [3.9996, -10.004, -12.9241], [-4.0015, -4.0018, -10.7824], [-4.0023, -4.0027, -6.4305], [-0.0005, -2.0007, -8.6133], [6.0025, -8.0034, -8.6132], [0.001, -2.0007, -4.3057], [6.0021, -8.0016, -4.3058], [-2.0011, -2.0008, -2.1717], [-2.0009, -2.0008, -15.0686], [2.0051, -4.0047, -0.0083], [-0.0025, -2.0007, -0.0049], [2.0021, -4.0007, -12.9232], [0.002, -2.0007, -12.924], [0.0001, -4.0017, -10.7826], [0.001, -4.0025, -6.4302], [-4.0018, -10.0037, -8.6082], [-6.0014, -8.0033, -8.6091], [-3.9894, -10.0042, -4.2749], [-6.0036, -8.0046, -4.3008], [2.0317, -2.0006, -2.1666], [2.0035, -2.0007, -15.0746], [-2.0011, -11.9836, -0.0306], [-3.9806, -10.0039, -0.0307], [-2.0008, -12.0072, -12.9172], [-4.0041, -10.0039, -12.9172], [4.0018, -4.0012, -10.7782], [4.0033, -3.9995, -6.4199], [-5.9981, -7.9999, -0.0083], [0.003, -14.0007, -0.0083], [-6.0011, -8.0039, -12.9232], [-0.0008, -14.0041, -12.9232], [0.0, 0.0002, -10.7824], [0.0008, 0.0011, -6.4306], [-2.0005, -10.0038, -6.563], [-2.0006, -10.0039, -10.6503], [-0.0045, -12.0003, -15.1842], [0.0144, -12.0191, -2.0425], [2.0039, -10.004, -6.57], [2.0005, -10.004, -10.6539], [-6.0023, -6.0025, -6.5729], [-6.0023, -6.0024, -10.6552], [-3.9972, -8.0079, -15.1842], [-4.0166, -7.9892, -2.0423], [-2.0005, -5.9999, -6.5696], [-2.0007, -6.0031, -10.654], [-0.0044, -8.0079, -15.1842], [0.0148, -7.9892, -2.0423], [2.001, -6.0022, -6.5729], [2.0009, -6.0023, -10.6553], [4.0007, -8.0022, -15.1843], [4.0033, -8.0047, -2.0469], [6.0025, -6.0047, -6.5698], [6.0025, -6.0016, -10.6538], [-4.0025, -4.0027, -15.1845], [-3.9997, -4.0003, -2.0469], [-2.0008, -2.0008, -6.5729], [-2.0008, -2.0008, -10.6598], [0.0008, -4.0026, -15.1844], [-0.0022, -4.0, -2.0468], [1.9981, -2.0006, -6.57], [2.0013, -2.0007, -10.6538], [4.0058, -3.997, -15.1841], [3.9865, -4.0156, -2.0425], [0.0006, 0.0011, -15.1844], [-0.0024, -0.0013, -2.0468]]}}}, {"form": 2, "energy, eV": {"r²SCAN": 0.15, "PBEsol": 0.1, "RPBE": 0.13}, "in r²SCAN": {"parts": [{"part": "Al vacancy", "site's multiplicity and symmetry": "4, mmm."}], "its vibrations' entropy over form 1's, with thermal expansion, in k": 0.5, "its share of these defects at 300 °C": 0.08}}, {"form": 3, "energy, eV": {"r²SCAN": 0.55, "PBEsol": 0.47, "RPBE": 0.48}, "in r²SCAN": {"parts": [{"part": "Al vacancy", "site's multiplicity and symmetry": "4, -4m2"}]}}], "hops, with energies likewise": [{"hop": 1, "from form": 2, "to form": 2, "moves": ["Al goes 2.71 Å along about ⟨1-10⟩, from Al's site to Al's site"], "saddle, eV": {"r²SCAN": 1.02, "PBEsol": 0.94, "RPBE": 0.94}, "r²SCAN Vineyard prefactor from form 1, THz": 13.0}, {"hop": 2, "from form": 1, "to form": 3, "moves": ["Al goes 2.78 Å, from Al's site to Al's site"], "saddle, eV": {"r²SCAN": 1.15, "PBEsol": 1.04, "RPBE": 0.99}, "r²SCAN Vineyard prefactor from form 1, THz": 5.9}, {"hop": 3, "from form": 1, "to form": 2, "moves": ["Al goes 2.87 Å, from Al's site to Al's site"], "saddle, eV": {"r²SCAN": 1.2, "PBEsol": 1.14, "RPBE": 1.08}, "r²SCAN Vineyard prefactor from form 1, THz": 6.8}], "directions": {"in the basal plane": {"the hops in one period of r²SCAN's route, each in some orientation and sense": [1, 1], "limiting hop": {"r²SCAN": 1, "PBEsol": 1, "RPBE": 1}, "migration barrier, eV": {"r²SCAN": 1.02, "PBEsol": 0.94, "RPBE": 0.94, "spread": "0.08 eV, or 8% of their mean size"}, "form 1 isn't on this route, whose barrier from its own lowest form is, in eV": {"r²SCAN": 0.87, "PBEsol": 0.84, "RPBE": 0.8}, "activation energy, with its formation, eV": {"r²SCAN": 2.58, "PBEsol": 2.56, "RPBE": 2.32, "spread": "0.25 eV, or 10% of their mean size"}, "r²SCAN migration volume": -0.3, "rates": {"r²SCAN unstable mode, i THz": 3.8, "r²SCAN Vineyard prefactor from form 1, in the fixed cell, THz": 13.0, "prefactor with thermal expansion, as used, THz": 12.0, "log10 of the passages over one such saddle each way, per second, over the number of defects in the lowest form": {"100 °C": {"r²SCAN": -0.7, "PBEsol": 0.4, "RPBE": 0.4, "spread": 1.1}, "300 °C": {"r²SCAN": 4.1, "PBEsol": 4.8, "RPBE": 4.8, "spread": 0.7}, "400 °C": {"r²SCAN": 5.5, "PBEsol": 6.0, "RPBE": 6.1, "spread": 0.6}}}, "log10 of the defect's own diffusion coefficient at 300 °C, in cm²/s": {"r²SCAN": -10.9, "PBEsol": -10.3, "RPBE": -10.1}, "limiting saddle, in r²SCAN": {"moving atoms": [{"element": "Al", "off the straight line": 0.36, "neighbours": {"Al": "2 at 2.62, 2 at 2.84", "Zr": "2 at 2.78"}, "Bader charge": -0.22, "Bader volume": 20.2}], "structure": {"elements, in order": "Al95Zr32", "positions": [[-0.7463, -8.7496, -8.6122], [-0.0036, -10.0324, -4.2936], [-2.0293, -8.0068, -4.2936], [-2.0032, -10.0064, -2.17], [-2.0032, -10.0064, -15.0543], [2.0003, -12.011, 0.0], [0.0003, -10.0048, 0.0], [2.0015, -12.0032, -12.9049], [-0.0036, -10.0324, -12.9308], [-0.006, -11.9932, -10.7538], [-0.006, -11.9932, -6.4704], [3.9673, -10.0128, -8.6121], [1.9909, -7.9996, -8.6122], [3.9929, -10.0101, -4.3189], [2.0256, -8.0079, -4.2896], [2.0005, -10.0078, -2.1659], [2.0004, -10.0078, -15.0584], [-3.9893, -6.03, -8.6122], [1.9732, -11.9924, -8.6122], [-4.0, -6.0017, -4.3194], [2.0014, -12.0032, -4.3194], [-6.0056, -6.0056, -2.1826], [-6.0056, -6.0056, -15.0416], [-2.0017, -8.0029, 0.0], [-4.0078, -6.0028, 0.0], [-2.0292, -8.0068, -12.9308], [-4.0, -6.0017, -12.905], [-3.99, -8.0092, -10.7539], [-3.99, -8.0092, -6.4706], [0.0035, -6.0123, -8.6122], [-2.0096, -4.036, -8.6122], [-0.0047, -5.9775, -4.2896], [-2.007, -4.0103, -4.3189], [-2.0046, -6.0027, -2.166], [-2.0046, -6.0027, -15.0584], [1.9995, -8.0031, 0.0], [0.0, -6.0037, 0.0], [2.0256, -8.0079, -12.9347], [-0.0047, -5.9776, -12.9347], [0.0073, -7.9959, -11.0083], [0.0073, -7.9959, -6.2161], [4.0062, -5.9891, -8.6122], [2.014, -3.997, -8.6122], [4.0021, -6.0016, -4.31], [2.0016, -4.0011, -4.31], [2.0015, -6.0017, -2.1671], [2.0015, -6.0017, -15.0572], [6.0009, -8.0078, 0.0], [4.001, -6.0046, 0.0], [5.9989, -8.0067, -12.9142], [4.0021, -6.0016, -12.9144], [3.9908, -8.0098, -10.7659], [3.9908, -8.0098, -6.4583], [-0.0066, -14.0222, -8.6122], [-1.9375, -11.9268, -8.6122], [-0.0023, -14.0059, -4.3156], [-2.004, -12.0091, -4.3069], [6.002, -6.0035, -2.1796], [6.002, -6.0035, -15.0448], [-2.0042, -4.0001, 0.0], [4.0031, -10.0074, 0.0], [-2.0069, -4.0103, -12.9055], [3.9929, -10.0101, -12.9055], [-4.0118, -4.0117, -10.7508], [-4.0117, -4.0117, -6.4736], [-0.0084, -2.0121, -8.6122], [5.9911, -8.0116, -8.6122], [-0.0035, -2.0043, -4.3102], [5.9989, -8.0067, -4.3102], [-2.0051, -2.0051, -2.1839], [-2.0052, -2.0051, -15.0403], [1.9986, -4.0022, 0.0], [-0.0046, -2.0023, 0.0], [2.0016, -4.001, -12.9144], [-0.0035, -2.0043, -12.9142], [-0.0066, -4.0124, -10.7659], [-0.0066, -4.0124, -6.4584], [-3.9236, -9.9407, -8.6122], [-6.0191, -8.0098, -8.6122], [-4.0059, -10.0072, -4.307], [-6.0027, -8.0056, -4.3156], [1.9997, -2.0012, -2.1797], [1.9996, -2.0012, -15.0449], [-2.0021, -12.0078, 0.0], [-4.0046, -10.0053, 0.0], [-2.004, -12.0091, -12.9174], [-4.0059, -10.0072, -12.9174], [3.9997, -4.0035, -10.7645], [3.9997, -4.0035, -6.4599], [-6.0064, -8.004, 0.0], [-0.0009, -14.0096, 0.0], [-6.0027, -8.0056, -12.9088], [-0.0024, -14.0059, -12.9088], [-0.0097, -0.0097, -10.7781], [-0.0097, -0.0097, -6.4464], [-2.0167, -10.0199, -6.4956], [-2.0167, -10.0199, -10.7287], [0.0, -12.0088, -15.1889], [0.0001, -12.0088, -2.0355], [1.9728, -9.9917, -6.578], [1.9727, -9.9917, -10.6463], [-6.0132, -6.0132, -6.5725], [-6.0132, -6.0132, -10.6519], [-4.0056, -8.0031, -15.1889], [-4.0056, -8.0031, -2.0355], [-1.9885, -6.0304, -6.578], [-1.9885, -6.0304, -10.6464], [0.0003, -8.0028, -15.1889], [0.0003, -8.0029, -2.0355], [2.0088, -5.9944, -6.5559], [2.0088, -5.9944, -10.6684], [4.0028, -8.0057, -15.1856], [4.0029, -8.0057, -2.0388], [6.0012, -5.9998, -6.5765], [6.0012, -5.9998, -10.6478], [-4.0049, -4.0049, -15.1811], [-4.0049, -4.0049, -2.0433], [-2.0114, -2.0114, -6.5721], [-2.0114, -2.0114, -10.6522], [-0.0025, -4.0003, -15.1856], [-0.0025, -4.0003, -2.0388], [2.0034, -2.002, -6.5766], [2.0034, -2.002, -10.6478], [4.0003, -4.0029, -15.1872], [4.0003, -4.0029, -2.0372], [-0.0046, -0.0045, -15.1839], [-0.0046, -0.0045, -2.0405]]}}}, "along c": {"the hops in one period of r²SCAN's route, each in some orientation and sense": [3, 3, 2, 2], "limiting hop": {"r²SCAN": 3, "PBEsol": 3, "RPBE": 3}, "migration barrier, eV": {"r²SCAN": 1.2, "PBEsol": 1.14, "RPBE": 1.08, "spread": "0.11 eV, or 10% of their mean size"}, "activation energy, with its formation, eV": {"r²SCAN": 2.76, "PBEsol": 2.76, "RPBE": 2.47, "spread": "0.29 eV, or 11% of their mean size"}, "r²SCAN migration volume": 2.0, "rates": {"r²SCAN unstable mode, i THz": 4.4, "r²SCAN Vineyard prefactor from form 1, in the fixed cell, THz": 6.8, "prefactor with thermal expansion, as used, THz": 12.0, "log10 of the passages over one such saddle each way, per second, over the number of defects in the lowest form": {"100 °C": {"r²SCAN": -3.1, "PBEsol": -2.3, "RPBE": -1.6, "spread": 1.5}, "300 °C": {"r²SCAN": 2.6, "PBEsol": 3.1, "RPBE": 3.5, "spread": 0.9}, "400 °C": {"r²SCAN": 4.1, "PBEsol": 4.6, "RPBE": 5.0, "spread": 0.9}}}, "log10 of the defect's own diffusion coefficient at 300 °C, in cm²/s": {"r²SCAN": -11.7, "PBEsol": -11.2, "RPBE": -10.7}, "limiting saddle, in r²SCAN": {"moving atoms": [{"element": "Al", "off the straight line": 0.36, "neighbours": {"Al": "2 at 2.53, 1 at 2.84, 1 at 3.02", "Zr": "2 at 2.74"}, "Bader charge": -0.58, "Bader volume": 22.1}], "structure": {"elements, in order": "Al95Zr32", "positions": [[0.0009, -10.0041, -8.615], [-1.9983, -8.0023, -8.6132], [-0.02, -10.004, -4.2676], [-1.9819, -8.0114, -4.2842], [-2.0175, -10.004, -15.1267], [1.9585, -11.9536, -0.0147], [-1.2593, -10.004, -0.8269], [1.9843, -11.999, -12.9358], [-0.0114, -10.004, -12.9442], [-0.0022, -12.0021, -10.7868], [0.005, -12.0033, -6.4266], [4.0029, -10.004, -8.6179], [2.0007, -8.003, -8.6155], [3.9894, -10.004, -4.3053], [2.0007, -8.006, -4.3102], [1.9292, -10.004, -2.144], [1.9788, -10.004, -15.0913], [-3.998, -6.0022, -8.6138], [2.0007, -12.005, -8.6155], [-3.9922, -6.0008, -4.3037], [2.0006, -12.002, -4.3102], [-5.9744, -6.0283, -2.1621], [-6.0138, -5.989, -15.0659], [-2.0148, -7.7509, 0.0328], [-4.0645, -5.9762, -0.0096], [-2.0009, -8.0103, -12.9296], [-4.0089, -5.994, -12.9203], [-4.0014, -8.0024, -10.7844], [-3.9902, -8.0046, -6.4233], [0.0027, -6.003, -8.6138], [-1.9972, -4.0011, -8.616], [0.0101, -5.9836, -4.3122], [-1.9981, -3.9874, -4.3137], [-1.9976, -5.9843, -2.2009], [-1.9991, -5.9838, -15.018], [1.9585, -8.0545, -0.0147], [0.0578, -5.9912, -0.0088], [1.9842, -8.009, -12.9358], [-0.0051, -6.0052, -12.9253], [-0.0021, -8.006, -10.7869], [0.005, -8.0047, -6.4266], [4.0052, -6.0025, -8.6138], [2.0061, -4.0019, -8.6114], [4.0111, -6.004, -4.3037], [2.0223, -3.9955, -4.3013], [2.0289, -5.9764, -2.1621], [1.9895, -6.0158, -15.0659], [6.0077, -7.9796, -0.0081], [3.9388, -6.0286, -0.0095], [6.0014, -8.0132, -12.9189], [3.9943, -6.0109, -12.9204], [3.9996, -8.0062, -10.7894], [4.0042, -8.0047, -6.4358], [0.0026, -14.0049, -8.6138], [-1.9983, -12.0057, -8.6132], [0.0101, -14.0244, -4.3121], [-1.9819, -11.9966, -4.2842], [6.0056, -6.0205, -2.2009], [6.0041, -6.021, -15.018], [-1.9955, -4.0252, -0.0081], [4.0286, -10.004, -0.005], [-2.0018, -3.9916, -12.9189], [3.988, -10.004, -12.9323], [-4.0037, -3.9987, -10.7893], [-3.9991, -4.0001, -6.4359], [0.0041, -2.0008, -8.6142], [6.006, -8.0037, -8.616], [0.0155, -2.0008, -4.3113], [6.0052, -8.0174, -4.3136], [-1.9965, -2.0008, -2.1705], [-1.9977, -2.0008, -15.0712], [2.0205, -3.9803, -0.0096], [-0.0053, -2.0008, -0.0026], [1.9989, -4.0064, -12.9178], [0.0017, -2.0008, -12.9188], [0.0009, -4.0025, -10.7848], [0.0088, -4.0001, -6.4354], [-3.9956, -10.004, -8.6109], [-5.9971, -8.0029, -8.6114], [-3.9616, -10.004, -4.2807], [-5.9809, -8.0093, -4.3012], [2.0514, -2.0008, -2.1793], [2.0043, -2.0008, -15.0422], [-2.0148, -12.2571, 0.0328], [-3.9707, -10.004, 0.0249], [-2.0009, -11.9977, -12.9296], [-4.0049, -10.004, -12.9205], [4.0018, -4.0024, -10.7843], [4.013, -4.0002, -6.4235], [-5.9827, -8.0245, -0.0096], [0.0578, -14.0168, -0.0088], [-6.0043, -7.9983, -12.9178], [-0.0051, -14.0028, -12.9253], [0.0009, 0.0009, -10.7848], [0.0088, -0.0015, -6.4354], [-1.9919, -10.004, -6.5677], [-2.0024, -10.004, -10.6581], [-0.0219, -11.9967, -15.2035], [0.02, -12.0799, -2.0724], [2.0059, -10.004, -6.5816], [1.9986, -10.004, -10.6573], [-5.9947, -6.004, -6.5778], [-6.0036, -5.9993, -10.6565], [-4.015, -7.9858, -15.1676], [-3.9557, -8.0171, -2.0281], [-1.9957, -5.9968, -6.5739], [-2.0012, -6.0014, -10.6572], [-0.0219, -8.0113, -15.2035], [0.02, -7.928, -2.0725], [2.0085, -6.0008, -6.5778], [1.9996, -6.0056, -10.6565], [3.997, -8.0129, -15.1885], [3.9926, -8.0201, -2.0479], [6.0076, -6.008, -6.5739], [6.0021, -6.0034, -10.6572], [-4.0062, -3.9918, -15.1885], [-4.0107, -3.9848, -2.0479], [-1.9957, -2.0008, -6.5781], [-1.999, -2.0008, -10.6573], [0.0066, -3.9954, -15.1812], [0.0158, -3.9831, -2.0513], [2.0087, -2.0008, -6.5728], [2.0024, -2.0008, -10.65], [3.9882, -4.0189, -15.1676], [4.0475, -3.9877, -2.0281], [0.0066, -0.0061, -15.1813], [0.0158, -0.0185, -2.0513]]}}}}, "for reference, copper's vacancy, calculated alike": {"migration barrier, eV": {"r²SCAN": 0.81, "PBEsol": 0.82, "RPBE": 0.69}, "activation energy, with its formation, eV": {"r²SCAN": 1.96, "PBEsol": 2.07, "RPBE": 1.68}}, "run_times": ["r²SCAN relaxation of the crystal, and its stresses in each functional, in our DFT code (8 atoms): 140 s on 16 vCPUs (AMD EPYC).", "r²SCAN relaxation in our DFT code, 2 runs (127 to 128 atoms): 16 to 54 s each on 16 vCPUs (AMD EPYC).", "r²SCAN single point, with a search for lower electronic states, in our DFT code (128 atoms): 191 s on 16 vCPUs (AMD EPYC).", "PBEsol single point, with a search for lower electronic states, in our DFT code, 7 runs (127 to 128 atoms): 12 to 19 s each on one H200.", "RPBE single point, with a search for lower electronic states, in our DFT code, 7 runs (127 to 128 atoms): 12 to 18 s each on one H200.", "r²SCAN vibrations in our DFT code, 5 runs (127 to 128 atoms): 14 to 330 s each on one H200.", "search for forms and paths on a learned potential (127 atoms): 576 s on 16 vCPUs (AMD EPYC).", "r²SCAN single points on proposed structures in our DFT code, 2 runs (127 atoms): 66 to 125 s each on 16 vCPUs (AMD EPYC).", "r²SCAN relaxation in our DFT code, 2 runs (127 atoms): 8 s each on one H200.", "r²SCAN climbing-image elastic band in our DFT code, 2 runs (127 atoms): 17 to 24 s each on one H200.", "r²SCAN climbing-image elastic band in our DFT code (127 atoms): 19 s on one H100.", "r²SCAN single point, with a search for lower electronic states, in our DFT code, 6 runs (127 atoms): 15 to 24 s each on one H200."]}